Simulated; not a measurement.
{"reaction": "Al(CH3)2Cl + Si2H6 → Al(SiH3)(CH3)2 + SiH3Cl", "what": "Silylation in the gas: Cl on Al changes places with SiH3 on the Si of Si2H6.", "about": "One reaction of two uncharged molecules in the gas. The first is a precursor for atomic layer or chemical vapour deposition, a fragment of one or the product of its earlier exchanges, and the other a co-reactant, etchant, by-product or radical that it may meet. Such reactions run where doses overlap, and are only analogues of those on a surface. The reaction was listed by rule, so the same pair may react faster in another way, and its molecules may never have been made. Each is taken as a monomer, though some, such as BH3 and many of Al's, dimerise. Formulas show which atoms are joined, and no multiple bonds.", "method": {"program": "PySCF 2.15.1, in Gaussian basis sets with density fitting. Elements beyond Kr have scalar-relativistic core potentials, and lighter ones no relativity.", "search": "The learned potential OrbMol-v2 searched each molecule's shapes, conformers and spins. It sought the path from random guesses with the bonds half made, and by drawing the free molecules together, and followed each saddle down on both sides. Isomers of one complex are taken to interconvert freely.", "structures": "The lowest few forms of each molecule and the lowest path's saddles were relaxed in ωB97X-D3(BJ), in def2-TZVP with def2-SVP on C and H. So were that path's intermediates, and the reactants' complex and the deepest one where the potential binds them by over 34 kJ/mol, in one whole spin. That functional also gave the harmonic vibrations (by finite differences), the dipoles, the Mayer bond orders and the Hirshfeld charges, whose free atoms are spherical, spin-restricted Hartree–Fock ones.", "energies": "Single points on those structures in def2-TZVPD, with no counterpoise correction. ωB97M-V is the main method, and each molecule has the spin that is lowest in it. Open shells are unrestricted, and so is a singlet saddle, pair's complex or molecule with a partly filled d shell, where ωB97X-D3(BJ) finds that lower. Those states were tested for stability only in that functional, from which the others start. The d⁰ molecules of Cr, Ru and Os were tested too, unless a doubt says otherwise, but are taken as open shells only where all four functionals prefer that by 8 kJ/mol or more, since exact exchange favours it. Other singlet molecules are restricted and untested. r²SCAN has no exact exchange, and usually puts barriers too low. Spin–orbit coupling is left out, but for the levels of free O, OH and halogen atoms, which are from separate first-order PBE0 runs in our DFT code.", "CCSD(T)": "On restricted Hartree–Fock orbitals with a frozen core, in def2-TZVPP, plus MP2's change on going to def2-QZVPP. It isn't extrapolated to a complete basis. Transition metals' outer s and p shells, and the d shells of Ga to Br and In to I, are correlated in these valence bases with no counterpoise correction, which overbinds their saddles and complexes (by up to 26 kJ/mol, or 39%, in a few tests in MP2).", "thermal_terms": "Ideal gases at 1 bar, of rigid rotors with unscaled harmonic vibrations, each in one conformer. The entropy of modes under about 100 cm⁻¹ is damped by Grimme's formula. All the methods share these terms.", "rates": "Transition-state theory from the free reactants over each saddle, with Eckart's tunnelling. That is in series with their meeting, as hard spheres 5 Å across, and with the products' parting, by detailed balance with such a meeting (or for a single product, with its falling apart at kT/h). They're forward rates, in the limit of high pressure, with any complex in a steady state. An error of 10 kJ/mol changes one eightfold at 300 °C. The shared entropies' error can be tenfold too, and isn't in the spread."}, "known_errors": ["Against measurements on small molecules, ωB97M-V missed three of our five marks. Its reaction enthalpies are off by 7 kJ/mol on average (8%) in 27 cases with no transition metal, which passed, and by 20 (24%) in 14 with one, which missed. Its 16 rates of abstraction are off threefold on average, which passed. Its 12 other rates are off twentyfold, and their changes between like cases by 106%, which missed. The worst are its only two of transition metals: Ti(NMe2)4 with NH3 is ten million times too slow, for no known reason, and Fe(CO)4 with H2, which changes spin, 20,000 times too fast. Its 20 activation energies are off by 7 kJ/mol (42%), which missed. In that order CCSD(T), which lacks that Ti case, is off by 6%, 16%, elevenfold, eightfold and 21%. Four more cases have no calculated rate. Nearly all the rates are of silanes and germanes, and none is of Mo, W, Ru, Rh or Ir, nor of an exchange between centres, a silylation, an addition to an oxo or a transfer of O.", "In 47 random cases with a rate, most of them small, a separate search from other random starts gave one over ten times higher in 1 (2%), by 300,000 times, and over ten times lower in 2.", "DFT refines only the potential's lowest saddle for a stage, unless that fails. "], "molecules": {"Al(CH3)2Cl": {"spin": "singlet", "reacting_bonds": ["Al–Cl 2.11 Å, order 1.14"], "charges_e": ["Al +0.58"], "dipole_D": 2.18, "symmetry_number": 2}, "Si2H6": {"spin": "singlet", "reacting_bonds": ["Si–Si 2.33 Å, order 0.95"], "charges_e": ["Si +0.20"], "dipole_D": 0.0, "symmetry_number": 6}, "Al(SiH3)(CH3)2": {"spin": "singlet", "reacting_bonds": ["Al–Si 2.45 Å, order 0.90"], "charges_e": ["Al +0.51"], "dipole_D": 1.45, "symmetry_number": 2}, "SiH3Cl": {"spin": "singlet", "reacting_bonds": ["Si–Cl 2.05 Å, order 1.13"], "charges_e": ["Si +0.34"], "dipole_D": 1.34, "symmetry_number": 3}}, "reaction_enthalpy_at_298_K_kJ_mol": {"ωB97M-V": 84.4, "PW6B95-D3(BJ)": 83.0, "PBE0-D3(BJ)": 82.4, "r²SCAN-D4": 86.6, "CCSD(T)": 83.6, "range": "4.2 kJ/mol, 5% of their mean size", "signs": "agree"}, "of_which_zero_point_kJ_mol": -0.7, "reaction_entropy_at_298_K_J_mol_K": 13.4, "ωB97M-V_reaction_free_energy_at_1_bar_kJ_mol": {"100 °C": 79.8, "200 °C": 79.1, "300 °C": 78.5, "400 °C": 78.0}, "paths": [{"whole_spin": "singlet", "tries": 128, "path": "The lowest found. A lower one may exist.", "stages": [{"saddle_between": "the reactants' complex and the products' complex, by descents in DFT", "imaginary_mode_cm-1": "289i", "enthalpy_over_the_free_reactants_at_298_K_kJ_mol": {"ωB97M-V": 140.0, "PW6B95-D3(BJ)": 126.1, "PBE0-D3(BJ)": 123.6, "r²SCAN-D4": 128.8, "CCSD(T)": 152.7, "range": "29.1 kJ/mol, 22% of their mean size", "signs": "agree"}, "of_which_zero_point_kJ_mol": 7.0, "entropy_at_298_K_J_mol_K": -171.5, "parting": ["Al–Cl 2.27 Å, order 0.65", "Si–Si 2.68 Å, order 0.58"], "forming": ["Al–Si 2.55 Å, order 0.46", "Si–Cl 2.37 Å, order 0.58"], "other_bonds_between_the_two": ["Al–Si 2.82 Å, order 0.20"], "charge_on_the_first_reactants_atoms_e": -0.02, "structure_Å": "Al 0.00 0.00 0.00; C 0.33 0.38 1.88; H -0.51 0.02 2.50; H 1.25 -0.12 2.24; H 0.45 1.46 2.10; C -0.62 -1.69 -0.75; H -1.68 -1.84 -0.48; H -0.56 -1.71 -1.85; H -0.05 -2.54 -0.36; Cl -1.25 1.69 -0.85; Si 2.00 0.24 -1.56; H 1.54 -0.10 -2.94; H 3.22 1.09 -1.64; H 2.41 -1.03 -0.89; Si 0.95 2.56 -0.72; H 1.29 2.82 -2.13; H 0.24 3.75 -0.17; H 2.13 2.49 0.18"}], "lowest_complexes_found": [{"what": "the products' complex", "enthalpy_over_the_free_reactants_at_298_K_kJ_mol": {"ωB97M-V": 53.1, "PW6B95-D3(BJ)": 49.6, "PBE0-D3(BJ)": 50.7, "r²SCAN-D4": 58.1, "range": "8.5 kJ/mol, 16% of their mean size", "signs": "agree"}, "entropy_at_298_K_J_mol_K": -143.6, "parting": ["Al–Cl 2.60 Å, order 0.28", "Si–Si 3.71 Å, order 0.03"], "forming": ["Al–Si 2.46 Å, order 0.87", "Si–Cl 2.09 Å, order 0.99"], "charge_on_the_first_reactants_atoms_e": -0.03}]}], "rates": {"°C": [100, 200, 300, 400], "log10_rate_constant_cm3_per_molecule_and_s": {"ωB97M-V": [-34.9, -30.6, -27.7, -25.7], "PW6B95-D3(BJ)": [-33.0, -29.1, -26.5, -24.6], "PBE0-D3(BJ)": [-32.6, -28.8, -26.2, -24.4], "r²SCAN-D4": [-33.4, -29.4, -26.7, -24.8], "CCSD(T)": [-36.7, -32.0, -28.9, -26.7], "range": [4.1, 3.2, 2.7, 2.3]}, "ωB97M-V_log10_chance_per_collision": [-25.5, -21.2, -18.4, -16.4], "ωB97M-V_limited_at_300_°C_by": "a saddle", "ωB97M-V_tunnelling_factor_at_the_highest_saddle": [1.1, 1.0, 1.0, 1.0]}, "run_times": ["search over shapes, conformers and spins, with the learned potential OrbMol-v2, 4 runs (5 to 13 atoms): 12 to 30 s each on 4 vCPUs (AMD EPYC, Intel Xeon).", "ωB97X-D3(BJ) relaxations and vibrations, and single points in four functionals, in PySCF, 4 runs (5 to 13 atoms): 37 to 394 s each on 4 vCPUs (AMD EPYC).", "search for a reaction's path, with the learned potential OrbMol-v2, 2 runs (18 atoms): 366 to 524 s each on 16 vCPUs (AMD EPYC).", "ωB97X-D3(BJ) saddle search and vibrations, and single points in four functionals, in PySCF (18 atoms): 1,880 s on 8 vCPUs (AMD EPYC).", "ωB97X-D3(BJ) relaxation of a complex, its vibrations, and single points in four functionals, in PySCF (18 atoms): 788 s on 8 vCPUs (AMD EPYC).", "CCSD(T) in a triple-zeta basis, and MP2 in that and a quadruple-zeta one, in PySCF (18 atoms): 1,397 s on 16 vCPUs (AMD EPYC).", "CCSD(T) in a triple-zeta basis, and MP2 in that and a quadruple-zeta one, in PySCF, 2 runs (10 to 13 atoms): 167 to 442 s each on 8 vCPUs (AMD EPYC).", "CCSD(T) in a triple-zeta basis, and MP2 in that and a quadruple-zeta one, in PySCF, 2 runs (5 to 8 atoms): 24 to 59 s each on 4 vCPUs (AMD EPYC)."]}